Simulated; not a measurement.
{"series": "Adsorption of IMe on H-ended (100) faces", "what_changes": "the semiconductor", "about": "These values are gathered from the members' own records, and the series may have further members that aren't given here. A pair of members is compared in the methods that have both. The methods disagree on it if two put it in opposite orders, each by more than any stated margin, and it's otherwise too close to tell if one is within that margin. Signs are counted likewise. A percentage is null where the mean size is within the margin. Agreement between methods doesn't show that they're right.", "quantities": [{"quantity": "adsorption energy, in eV", "methods_and_checks": ["Plane-wave PAW DFT, with one adsorbate in a periodic slab's cell. A learned potential proposed the poses, r²SCAN+rVV10 relaxed the best, and the other functionals took its lowest structure, which they relaxed again on metals and left as it was elsewhere, so another form may be lower in them. Each value is for the lowest structure found in which the adsorbate stays whole, counted from the clean slab and the free adsorbate, and is negative for binding. A member that reacted in every start, or in effect in its lowest structure, is missing. Reactions weren't searched for and no barrier was calculated, so a member with no remark on a lower product may be only metastable too. Members can also differ in their cell, as each one's coverage shows, and unlike surfaces in their slab's thickness and in how fully they're ended."], "members": [{"member": "diamond(100)-(2×1), with one H on each dimer atom", "note": "1.0 per nm²; no bond to the surface; its class is unchecked against measurements", "r²SCAN+rVV10": -0.53, "rev-vdW-DF2": -0.45, "RPBE-D3": -0.47, "HSE06-D3": -0.51, "ωB97M-V": -0.62}, {"member": "Si(100)-(2×1), with one H on each dimer atom", "note": "0.8 per nm²; no bond to the surface; its class is unchecked against measurements", "r²SCAN+rVV10": -0.42, "rev-vdW-DF2": -0.39, "RPBE-D3": -0.35, "HSE06-D3": -0.47, "ωB97M-V": -0.53}, {"member": "Si₀.₅Ge₀.₅(100)-(2×1), with one H on each dimer atom", "note": "0.8 per nm²; C bonded to the surface's Si at 1.92 Å, with 1 Ge–Si bond of the slab opened; the search also met a lower product of a reaction, at -1.17 eV in r²SCAN+rVV10; its class is unchecked against measurements", "r²SCAN+rVV10": -0.74, "rev-vdW-DF2": -0.78, "RPBE-D3": -0.68, "HSE06-D3": -0.82, "ωB97M-V": -0.77}], "agreement": {"margin": 0.05, "all methods": {"on_each_member's_sign": {"agree": 3, "disagree": 0}, "on_each_pair's_order": {"agree": 2, "disagree": 0, "too_close_to_tell": 1}}, "rev-vdW-DF2 against r²SCAN+rVV10": {"on_each_member's_sign": {"agree": 3, "disagree": 0}, "on_each_pair's_order": {"agree": 3, "disagree": 0}, "mean_difference": 0.0233, "mean_absolute_difference_as_percent_of_the_mean_size": 8.9, "mean_absolute_difference_in_changes_between_members_as_percent_of_their_mean_size": 37.5}, "RPBE-D3 against r²SCAN+rVV10": {"on_each_member's_sign": {"agree": 3, "disagree": 0}, "on_each_pair's_order": {"agree": 3, "disagree": 0}, "mean_difference": 0.0633, "mean_absolute_difference_as_percent_of_the_mean_size": 11.2, "mean_absolute_difference_in_changes_between_members_as_percent_of_their_mean_size": 3.1}, "HSE06-D3 against r²SCAN+rVV10": {"on_each_member's_sign": {"agree": 3, "disagree": 0}, "on_each_pair's_order": {"agree": 2, "disagree": 0, "too_close_to_tell": 1}, "mean_difference": -0.0367, "mean_absolute_difference_as_percent_of_the_mean_size": 8.9, "mean_absolute_difference_in_changes_between_members_as_percent_of_their_mean_size": 31.2}, "ωB97M-V against r²SCAN+rVV10": {"on_each_member's_sign": {"agree": 3, "disagree": 0}, "on_each_pair's_order": {"agree": 3, "disagree": 0}, "mean_difference": -0.0767, "mean_absolute_difference_as_percent_of_the_mean_size": 13.6, "mean_absolute_difference_in_changes_between_members_as_percent_of_their_mean_size": 25.0}}}]}